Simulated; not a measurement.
{"formula": "Ba7Zr(BO3)6", "space_group": "R-3", "property": "infrared spectrum", "method": {"name": "r²SCAN, from the harmonic vibrations at Γ and the Born charges", "program": "dft", "known_error": "In our tests of r²SCAN on 200 measured infrared and Raman lines of 41 crystals, half of the frequencies were within 1.6% and nine in ten within 7%, soft ones worst, but no intensity was compared with a measurement."}, "notes": ["By symmetry, the optical modes are 15Ag + 15Eg, seen in Raman spectra alone; and 16Au + 16Eu, seen in infrared spectra alone.", "Only a few kinds of bond are examined in naming a mode's motion, so it may also stretch others.", "The lines are at their harmonic, transverse frequencies. Stability away from Γ wasn't calculated. Intensities are areas, averaged over directions and for a mole of the formula as it's written. A relative one has the largest as 100, and is null where symmetry forbids the line. Brackets give the direction of the field that is absorbed. Only the main shares of the kinetic energy are given.", "The remaining notes are on the crystal's structure and ground state.", "The gap in r²SCAN is typically 20 to 30% too narrow, by our tests."], "caution": "Some of these results are doubtful; see the notes after them.", "values": {"infrared_active_lines": 32, "strongest_line_cm-1": 1298, "its_intensity_km_per_mol": 7007, "total_intensity_km_per_mol": 26684, "highest_polar_longitudinal_frequency_cm-1": 1350, "lines": [{"frequency_cm-1": 56, "symmetry": "Ag", "relative_intensity": null, "raman_active": true, "kinetic_energy": "Ba 85%"}, {"frequency_cm-1": 62, "symmetry": "Au (∥ c)", "relative_intensity": 0, "raman_active": false, "kinetic_energy": "Ba 87%"}, {"frequency_cm-1": 65, "symmetry": "Eu (⊥ c)", "relative_intensity": 0, "raman_active": false, "kinetic_energy": "Ba 91%"}, {"frequency_cm-1": 76, "symmetry": "Eu (⊥ c)", "relative_intensity": 0, "raman_active": false, "kinetic_energy": "Ba 91%"}, {"frequency_cm-1": 76, "symmetry": "Eg", "relative_intensity": null, "raman_active": true, "kinetic_energy": "Ba 97%"}, {"frequency_cm-1": 81, "symmetry": "Au (∥ c)", "relative_intensity": 1, "raman_active": false, "kinetic_energy": "Ba 81%, O 15%"}, {"frequency_cm-1": 82, "symmetry": "Ag", "relative_intensity": null, "raman_active": true, "kinetic_energy": "Ba 85%"}, {"frequency_cm-1": 98, "symmetry": "Eg", "relative_intensity": null, "raman_active": true, "kinetic_energy": "Ba 94%"}, {"frequency_cm-1": 103, "symmetry": "Ag", "relative_intensity": null, "raman_active": true, "kinetic_energy": "Ba 96%"}, {"frequency_cm-1": 112, "symmetry": "Eu (⊥ c)", "relative_intensity": 5, "raman_active": false, "kinetic_energy": "Ba 69%, O 18%"}, {"frequency_cm-1": 112, "symmetry": "Au (∥ c)", "relative_intensity": 0, "raman_active": false, "kinetic_energy": "Ba 85%"}, {"frequency_cm-1": 125, "symmetry": "Eg", "relative_intensity": null, "raman_active": true, "kinetic_energy": "Ba 90%"}, {"frequency_cm-1": 128, "symmetry": "Au (∥ c)", "relative_intensity": 7, "raman_active": false, "kinetic_energy": "O 42%, Ba 33%, Zr 19%"}, {"frequency_cm-1": 136, "symmetry": "Eu (⊥ c)", "relative_intensity": 10, "raman_active": false, "kinetic_energy": "O 52%, Ba 29%, Zr 15%"}, {"frequency_cm-1": 141, "symmetry": "Ag", "relative_intensity": null, "raman_active": true, "kinetic_energy": "O 74%", "motion": "shifts BO₃ groups"}, {"frequency_cm-1": 147, "symmetry": "Eg", "relative_intensity": null, "raman_active": true, "kinetic_energy": "O 82%, B 15%", "motion": "shifts BO₃ groups"}, {"frequency_cm-1": 157, "symmetry": "Eu (⊥ c)", "relative_intensity": 14, "raman_active": false, "kinetic_energy": "O 69%, Ba 18%"}, {"frequency_cm-1": 172, "symmetry": "Au (∥ c)", "relative_intensity": 1, "raman_active": false, "kinetic_energy": "O 74%, Ba 16%", "motion": "shifts BO₃ groups"}, {"frequency_cm-1": 177, "symmetry": "Ag", "relative_intensity": null, "raman_active": true, "kinetic_energy": "O 82%"}, {"frequency_cm-1": 180, "symmetry": "Eu (⊥ c)", "relative_intensity": 3, "raman_active": false, "kinetic_energy": "O 75%", "motion": "shifts BO₃ groups"}, {"frequency_cm-1": 182, "symmetry": "Ag", "relative_intensity": null, "raman_active": true, "kinetic_energy": "O 93%", "motion": "turns BO₃ groups"}, {"frequency_cm-1": 188, "symmetry": "Au (∥ c)", "relative_intensity": 0, "raman_active": false, "kinetic_energy": "O 65%, Zr 17%"}, {"frequency_cm-1": 189, "symmetry": "Eg", "relative_intensity": null, "raman_active": true, "kinetic_energy": "O 94%", "motion": "turns BO₃ groups"}, {"frequency_cm-1": 207, "symmetry": "Eg", "relative_intensity": null, "raman_active": true, "kinetic_energy": "O 88%", "motion": "turns BO₃ groups"}, {"frequency_cm-1": 216, "symmetry": "Au (∥ c)", "relative_intensity": 3, "raman_active": false, "kinetic_energy": "O 83%", "motion": "turns BO₃ groups"}, {"frequency_cm-1": 217, "symmetry": "Eu (⊥ c)", "relative_intensity": 2, "raman_active": false, "kinetic_energy": "O 86%", "motion": "turns BO₃ groups"}, {"frequency_cm-1": 235, "symmetry": "Eu (⊥ c)", "relative_intensity": 15, "raman_active": false, "kinetic_energy": "O 83%", "motion": "turns BO₃ groups"}, {"frequency_cm-1": 238, "symmetry": "Au (∥ c)", "relative_intensity": 5, "raman_active": false, "kinetic_energy": "O 78%, Zr 17%", "motion": "turns BO₃ groups"}, {"frequency_cm-1": 245, "symmetry": "Ag", "relative_intensity": null, "raman_active": true, "kinetic_energy": "O 83%", "motion": "shifts BO₃ groups"}, {"frequency_cm-1": 245, "symmetry": "Eg", "relative_intensity": null, "raman_active": true, "kinetic_energy": "O 89%", "motion": "shifts BO₃ groups"}, {"frequency_cm-1": 259, "symmetry": "Eg", "relative_intensity": null, "raman_active": true, "kinetic_energy": "O 88%", "motion": "turns BO₃ groups"}, {"frequency_cm-1": 273, "symmetry": "Eu (⊥ c)", "relative_intensity": 0, "raman_active": false, "kinetic_energy": "O 72%"}, {"frequency_cm-1": 274, "symmetry": "Au (∥ c)", "relative_intensity": 2, "raman_active": false, "kinetic_energy": "O 78%", "motion": "turns BO₃ groups"}, {"frequency_cm-1": 297, "symmetry": "Eg", "relative_intensity": null, "raman_active": true, "kinetic_energy": "O 89%", "motion": "shifts BO₃ groups"}, {"frequency_cm-1": 305, "symmetry": "Au (∥ c)", "relative_intensity": 20, "raman_active": false, "kinetic_energy": "O 72%, Zr 21%"}, {"frequency_cm-1": 316, "symmetry": "Eu (⊥ c)", "relative_intensity": 21, "raman_active": false, "kinetic_energy": "O 60%, Zr 34%"}, {"frequency_cm-1": 318, "symmetry": "Ag", "relative_intensity": null, "raman_active": true, "kinetic_energy": "O 89%", "motion": "turns BO₃ groups"}, {"frequency_cm-1": 344, "symmetry": "Ag", "relative_intensity": null, "raman_active": true, "kinetic_energy": "O 90%"}, {"frequency_cm-1": 558, "symmetry": "Au (∥ c)", "relative_intensity": 0, "raman_active": false, "kinetic_energy": "O 92%", "motion": "bends BO₃ groups"}, {"frequency_cm-1": 562, "symmetry": "Eg", "relative_intensity": null, "raman_active": true, "kinetic_energy": "O 92%", "motion": "bends BO₃ groups"}, {"frequency_cm-1": 562, "symmetry": "Eu (⊥ c)", "relative_intensity": 4, "raman_active": false, "kinetic_energy": "O 92%", "motion": "bends BO₃ groups"}, {"frequency_cm-1": 563, "symmetry": "Ag", "relative_intensity": null, "raman_active": true, "kinetic_energy": "O 93%", "motion": "bends BO₃ groups"}, {"frequency_cm-1": 602, "symmetry": "Au (∥ c)", "relative_intensity": 0, "raman_active": false, "kinetic_energy": "O 89%", "motion": "bends BO₃ groups"}, {"frequency_cm-1": 610, "symmetry": "Eg", "relative_intensity": null, "raman_active": true, "kinetic_energy": "O 89%", "motion": "bends BO₃ groups"}, {"frequency_cm-1": 614, "symmetry": "Eu (⊥ c)", "relative_intensity": 1, "raman_active": false, "kinetic_energy": "O 90%", "motion": "bends BO₃ groups"}, {"frequency_cm-1": 620, "symmetry": "Ag", "relative_intensity": null, "raman_active": true, "kinetic_energy": "O 83%, B 17%", "motion": "bends BO₃ groups"}, {"frequency_cm-1": 744, "symmetry": "Eu (⊥ c)", "relative_intensity": 13, "raman_active": false, "kinetic_energy": "B 81%, O 19%", "motion": "bends BO₃ groups"}, {"frequency_cm-1": 749, "symmetry": "Au (∥ c)", "relative_intensity": 0, "raman_active": false, "kinetic_energy": "B 80%, O 20%", "motion": "bends BO₃ groups"}, {"frequency_cm-1": 757, "symmetry": "Eg", "relative_intensity": null, "raman_active": true, "kinetic_energy": "B 79%, O 21%", "motion": "bends BO₃ groups"}, {"frequency_cm-1": 763, "symmetry": "Ag", "relative_intensity": null, "raman_active": true, "kinetic_energy": "B 77%, O 23%", "motion": "bends BO₃ groups"}, {"frequency_cm-1": 906, "symmetry": "Au (∥ c)", "relative_intensity": 13, "raman_active": false, "kinetic_energy": "O 95%", "motion": "stretches B–O"}, {"frequency_cm-1": 914, "symmetry": "Eu (⊥ c)", "relative_intensity": 4, "raman_active": false, "kinetic_energy": "O 97%", "motion": "stretches B–O"}, {"frequency_cm-1": 918, "symmetry": "Eg", "relative_intensity": null, "raman_active": true, "kinetic_energy": "O 97%", "motion": "stretches B–O"}, {"frequency_cm-1": 944, "symmetry": "Ag", "relative_intensity": null, "raman_active": true, "kinetic_energy": "O 100%", "motion": "stretches B–O symmetrically"}, {"frequency_cm-1": 1129, "symmetry": "Au (∥ c)", "relative_intensity": 98, "raman_active": false, "kinetic_energy": "B 73%, O 27%", "motion": "stretches B–O antisymmetrically"}, {"frequency_cm-1": 1132, "symmetry": "Eg", "relative_intensity": null, "raman_active": true, "kinetic_energy": "B 71%, O 29%", "motion": "stretches B–O antisymmetrically"}, {"frequency_cm-1": 1160, "symmetry": "Eu (⊥ c)", "relative_intensity": 34, "raman_active": false, "kinetic_energy": "B 71%, O 28%", "motion": "stretches B–O antisymmetrically"}, {"frequency_cm-1": 1237, "symmetry": "Ag", "relative_intensity": null, "raman_active": true, "kinetic_energy": "B 68%, O 32%", "motion": "stretches B–O antisymmetrically"}, {"frequency_cm-1": 1298, "symmetry": "Eu (⊥ c)", "relative_intensity": 100, "raman_active": false, "kinetic_energy": "B 75%, O 25%", "motion": "stretches B–O antisymmetrically"}, {"frequency_cm-1": 1305, "symmetry": "Ag", "relative_intensity": null, "raman_active": true, "kinetic_energy": "B 75%, O 25%", "motion": "stretches B–O antisymmetrically"}, {"frequency_cm-1": 1310, "symmetry": "Eg", "relative_intensity": null, "raman_active": true, "kinetic_energy": "B 74%, O 26%", "motion": "stretches B–O antisymmetrically"}, {"frequency_cm-1": 1320, "symmetry": "Au (∥ c)", "relative_intensity": 1, "raman_active": false, "kinetic_energy": "B 74%, O 26%", "motion": "stretches B–O antisymmetrically"}]}, "structure": {"cell": {"a": 13.146, "c": 9.697}, "sites": [["Ba", "3a", 0, 0, 0], ["Ba", "18f", 0.0396, 0.4667, 0.309], ["Zr", "3b", 0, 0, 0.5], ["B", "18f", 0.0583, 0.1952, 0.248], ["O", "18f", -0.0032, 0.7459, 0.7961], ["O", "18f", 0.0382, 0.1495, 0.3839], ["O", "18f", 0.0443, 0.8656, 0.1677]], "relaxed_in": "r²SCAN", "starting_structure": "a guess, made by putting other elements into another crystal's structure, and relaxing or resizing it with learned potentials"}, "ground_state": {"method": "r²SCAN", "program": "dft", "energy_above_hull_meV_per_atom": 0, "magnetic_order": "none"}, "notes_on_the_results": {"notes": ["The second strongest line, at 1129 cm⁻¹, is 98% as strong as the strongest, so a small error could make them change places.", "The Born charges, as means over directions and each element's atoms, are 2.69 for Ba, 5.16 for Zr, 2.10 for B and −2.03 for O. A line's dipole needn't follow from the mean Born charges, since their principal values run from 0.43 to 3.14 for B and from −3.59 to −1.29 for O."]}, "run_times": {"this_property": ["r²SCAN DFPT Γ-point phonons, permittivity and Born charges with their ground state (32 atoms, 3×3×3 k-mesh, further k-points of its own for the field's response): 58 s on 16 vCPUs (AMD EPYC)."]}}